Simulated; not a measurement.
{"formula": "Y8Ge5Bi", "space_group": "I-4", "property": "orbital make-up of the electronic states", "method": {"name": "r²SCAN, with Löwdin's projections of the states", "program": "our DFT code", "known_error": "In our tests on 61 crystals, our DFT code and VASP agreed within 0.05 eV on a centre and 1 point on a share nine times in ten, but another choice of orbitals often changes a share by 10 to 60% of itself, and typically moves a centre by 0.1 eV, or by 0.3 for an early metal's d and 0.7 for a metal's p."}, "notes": ["Our DFT code projects the states on free atoms' orbitals, made orthogonal by Löwdin's method, and our own script averages over energy, so counts and shares are approximate.", "A shell's centre is the mean energy of the middle 80% of its filled states, over all its element's atoms, and its marks are the means around their 10% and 90% points. Its count includes its share of the bonds, so a formally empty shell has one too.", "Energies are from the Fermi level, and states are counted down to −17 eV. A shell may have gaps between its marks, so its centre is a mean and needn't be a level. Weight in a distant band can pull a mark far out, and the centre too.", "Densities of states are of both spins, and are converged to about 5%, except beside narrow peaks and in dips. Those at the Fermi level are averaged over about 0.1 eV, so beside a steep edge they take in its tail.", "The rest of the states lies in shells that aren't named, such as most elements' outer s, or in no orbital, as between the atoms. Most metals' empty p shells aren't projected on, so their neighbours' counts and shares take in part of that weight.", "The d shell of Y is wide enough to take in part of the neighbours' states, so its weight in the filled states and at the Fermi level can be too high.", "These states are calculated without spin–orbit coupling, which would split Bi 6p."], "caution": "The crystal's structure or ground state is in some doubt; see the notes after the results.", "structure": {"cell": {"a": 8.983, "c": 8.86}, "sites": [["Y", "8g", 0.0643, 0.3109, 0.9346], ["Y", "8g", 0.0693, 0.1704, 0.3144], ["Ge", "2a", 0, 0, 0], ["Ge", "8g", 0.1301, 0.2502, 0.624], ["Bi", "2c", 0, 0.5, 0.25]], "relaxed_in": "r²SCAN", "starting_structure": "a guess, made by putting other elements into a known structure and scaling its cell"}, "values": {"filled_shells": {"Y 4d": {"electrons_per_atom": 2.0, "centre_eV": -2.42, "lower_mark_eV": null, "upper_mark_eV": -0.8}, "Ge 4s": {"electrons_per_atom": 1.4, "centre_eV": -8.46, "lower_mark_eV": -9.0, "upper_mark_eV": -7.3}, "Ge 4p": {"electrons_per_atom": 3.3, "centre_eV": -2.18, "lower_mark_eV": -3.7, "upper_mark_eV": -1.2}, "Bi 6s": {"electrons_per_atom": 1.6, "centre_eV": -11.63, "lower_mark_eV": -11.7, "upper_mark_eV": -10.5}, "Bi 6p": {"electrons_per_atom": 3.8, "centre_eV": -3.1, "lower_mark_eV": -4.1, "upper_mark_eV": -1.5}}, "states_at_the_fermi_level_per_eV_per_atom": 0.5, "mean_states_per_eV_per_atom_in_ranges_from_the_fermi_level": {"−1.5 to 0 eV": 0.42, "−0.3 to 0 eV": 0.23, "0 to 0.3 eV": 0.92, "0 to 1.5 eV": 0.68}, "shares_at_the_fermi_level_percent": {"Y 4d": 89, "Ge 4p": 5, "Bi 6p": 1, "the rest": 5}, "states_at_the_fermi_level_per_eV_per_atom_of_its_element": {"Y 4d": 0.78, "Ge 4s": 0.006, "Ge 4p": 0.066, "Bi 6s": 0.005, "Bi 6p": 0.06}}, "ground_state": {"method": "r²SCAN", "program": "our DFT code", "energy_above_hull_meV_per_atom": 26, "magnetic_order": "ferromagnetic", "kind_of_order_is_decided_in_this_method": false}, "notes_on_the_results": {"notes": ["Part of Y 4d lies far down, among the s bands, which pull its lower mark down to −6.9 eV, so that isn't given as a value.", "Within 1.5 eV of the Fermi level the density of states, per eV and atom and averaged over about 0.1 eV, is highest (1.25) at the lower end of that range. Within 1.5 eV of the Fermi level it is lowest (0.045) at −0.45 eV.", "The remaining notes are on the crystal's structure and ground state.", "The magnetic order is undecided, since no order with opposed spins was tried. DFT often gives a metal weak moments that the real one lacks, so this one's may not be real."]}, "run_times": {"this_property": ["Our DFT code, r²SCAN single point with density of states (14 atoms, 6×6×6 k-mesh, 11×11×11 k-mesh for the density of states, spin-polarised): 5.6 min on 16 vCPUs (Intel Xeon)."]}}